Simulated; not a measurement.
{"property": "ideal shear strength", "host": "Be", "host_structure": "hcp", "load": "shear on (1 0 -1 0) along [-1 2 -1 0]", "series": ["Ideal strengths of hcp Be", "The ideal strength of hcp crystals in shear on (1 0 -1 0) along [-1 2 -1 0]"], "definition": "The crystal's (1 0 -1 0) planes, whose normal is z, are sheared evenly towards [-1 2 -1 0], which is x, with its atoms and the other five stresses relaxed. The ideal strength is the first peak of the true stress against the engineering strain, along a path that keeps the cell's periodicity and the symmetry that the load leaves. It is an upper bound for a crystal with no defects, and real ones usually fail far below it.", "method": "r²SCAN, PBEsol and RPBE each relaxed the crystal and followed its own path, in VASP 6.6.1 (a patched build), in a cell of 2 atoms with 59,049 k-points and Methfessel–Paxton smearing of 0.4 eV. All values are from plane waves to 600 eV and the PAW dataset Be. Stresses were corrected for the basis's Pulay stress. An optimiser of ours relaxed whatever the load's symmetry leaves free, until what was left should change the stress by about 1% or 0.02 GPa, though a point, even the peak, can be some 6% high where the crystal is about to give way. The highest point was then nudged, within that symmetry, and relaxed again more tightly. A fall of under 2% or 0.12 GPa isn't counted as a peak. The peak is the highest calculated point, so its strain can be off by half a step, and its stress can be about 2% low. The runs had no spin. r²SCAN's path was tested near its highest stress, and further back if it was unstable there. The test took the phonons by finite displacements (Phonopy), at the 16 wavevectors of a supercell of 32 atoms with 729 k-points, and long waves in every direction from the elastic constants under that stress. It misses instabilities at other wavevectors, and any that has healed by that strain. Wavevectors are in the conventional cell's reciprocal vectors. There is no spin–orbit coupling, zero-point motion or temperature.", "known_errors": "On the cases calculated so far, the main method missed its check against published measurements, most of them taken from abstracts or at second hand: a crystal's lowest limit in shear differed from the stress at an indenter's first pop-in by 38% (1.9 GPa) at the median of 22 crystals, and was the higher in 12, and the order was right in 83% of the pairs whose measurements differ by over 30%. In a sample of cases, a finer k-mesh with less smearing moved most peaks by under 1%, but several metals' by up to 7%. Where a curve pauses, the mesh can also decide whether that pause counts as the first peak, and so change the value severalfold. Single points in a second code, our DFT code, on the same structures gave most peak stresses within 2%, and all over 1 GPa within 6%. A metal's first slope is less certain than its peak. ", "peak_stress_GPa": {"r2SCAN": 14.4, "PBEsol": 14.2, "RPBE": 13.9}, "agreement": "The methods span 0.5 GPa, or 4% of their mean size.", "strain_at_the_peak_percent": {"r2SCAN": 14.9, "PBEsol": 15.3, "RPBE": 15.7}, "how_the_path_ends": {"r2SCAN, PBEsol and RPBE": "The stress passes through a smooth peak."}, "earlier_instability": "In r²SCAN no tested phonon or long wave is clearly unstable at a strain of 14.0%, where the stress is 99% of its highest.", "peak_stress_over_modulus_under_this_load_r2SCAN": 0.098, "unstrained_crystal": {"space_group": "P6_3/mmc (194)", "conventional_cell_to_which_the_indices_refer": {"r2SCAN": {"a_ang": 2.263, "c_ang": 3.57, "gamma": 120.0}, "PBEsol": {"a_ang": 2.258, "c_ang": 3.56, "gamma": 120.0}, "RPBE": {"a_ang": 2.283, "c_ang": 3.594, "gamma": 120.0}}, "modulus_under_this_load_from_the_elastic_constants_r2SCAN_GPa": 148, "the_same_from_a_parabola_through_the_path's_first_three_points_r2SCAN_GPa": 149, "structure_r2SCAN": {"cell_ang": [[-1.132, 0.0, 1.96], [2.263, 0.0, 0.0], [0.0, 3.57, 0.0]], "atoms_ang": ["Be 1.132 0.892 0.653", "Be 0.000 2.677 1.307"]}}, "path_r2SCAN": {"columns": ["strain_percent", "stress_GPa", "energy_meV_per_atom", "volume_change_percent", "strain_along_z_percent", "the_Be–Be_bond_that_stretches_most_ang"], "rows": ["0.0 | 0.0 | 0.0 | 0.0 | 0.0 | 2.263", "1.4 | 2.06 | 0.7 | 0.0 | 0.0 | 2.277", "3.5 | 5.05 | 4.4 | 0.1 | 0.2 | 2.301", "7.0 | 9.45 | 17.1 | 0.2 | 0.7 | 2.345", "10.5 | 12.7 | 36.5 | 0.4 | 1.6 | 2.393", "12.2 | 13.7 | 48.0 | 0.4 | 2.1 | 2.419", "14.0 | 14.3 | 60.2 | 0.5 | 2.6 | 2.445", "14.9 | 14.4 | 66.8 | 0.5 | 2.9 | 2.459", "16.2 | 14.2 | 75.9 | 0.5 | 3.4 | 2.479", "17.5 | 13.8 | 84.9 | 0.4 | 3.8 | 2.499"]}, "tests_of_stability_r2SCAN": {"columns": ["strain_percent", "lowest_phonon", "stiffness_of_the_softest_long_wave_GPa"], "rows": ["14.0 | 7.07 THz at q = (0, 0.5, 0) | 17.9"]}, "path_PBEsol_strain_percent_and_stress_GPa": "0.0 0.0; 1.4 1.98; 3.5 4.86; 7.0 9.12; 10.5 12.3; 12.2 13.4; 14.0 14.0; 15.3 14.2; 17.5 13.7; 21.0 1.04", "path_RPBE_strain_percent_and_stress_GPa": "0.0 0.0; 1.4 1.89; 3.5 4.64; 7.0 8.73; 10.5 11.8; 12.2 12.9; 14.0 13.6; 15.7 13.9; 17.5 13.6; 21.0 9.0", "at_the_highest_stress_r2SCAN": {"space_group": "P2_1/m (11)", "stresses_xx_yy_zz_yz_xz_xy_GPa_tension_positive": [0.0, -0.02, -0.02, 0.0, 14.4, 0.0], "bonds_in_the_cell_with_their_lengths_unstrained_and_here_ang": ["2 Be–Be: 2.26 to 2.46", "2 Be–Be: 2.21 to 2.24", "4 Be–Be: 2.21 to 2.20", "2 Be–Be: 2.26 to 2.23", "2 Be–Be: 2.26 to 2.18"], "structure": {"cell_ang": [[-0.822, 0.0, 2.017], [2.229, 0.0, 0.0], [0.0, 3.538, 0.0]], "atoms_ang": ["Be 1.278 0.884 0.633", "Be 0.129 2.653 1.384"]}}, "run_times": ["r²SCAN relaxation of the crystal, in VASP (2 atoms): 192 s on 16 vCPUs (AMD EPYC).", "r²SCAN relaxations along the path, in VASP, 3 runs (2 atoms): 1,138 to 1,830 s each on 16 vCPUs (AMD EPYC, Intel Xeon).", "r²SCAN phonons and stiffness of the unstrained crystal, in VASP (36 atoms): 1,827 s on 32 vCPUs (AMD EPYC).", "r²SCAN phonons and stiffness of the strained crystal, in VASP (32 atoms): 3,646 s on 32 vCPUs (AMD EPYC).", "PBEsol relaxation of the crystal, in VASP (2 atoms): 51 s on 16 vCPUs (Intel Xeon).", "PBEsol relaxations along the path, in VASP, 2 runs (2 atoms): 1,427 to 1,439 s each on 16 vCPUs (AMD EPYC).", "RPBE relaxation of the crystal, in VASP (2 atoms): 50 s on 16 vCPUs (AMD EPYC).", "RPBE relaxations along the path, in VASP, 2 runs (2 atoms): 1,270 to 1,401 s each on 16 vCPUs (AMD EPYC)."]}